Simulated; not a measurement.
{"formula": "La2SiO4(CO3)", "space_group": "P-1", "property": "infrared spectrum", "method": {"name": "r²SCAN, from the harmonic vibrations at Γ and the Born charges", "program": "dft", "known_error": "In our tests of r²SCAN on 200 measured infrared and Raman lines of 41 crystals, half of the frequencies were within 1.6% and nine in ten within 7%, soft ones worst, but no intensity was compared with a measurement."}, "notes": ["By symmetry, the optical modes are 33Ag, seen in Raman spectra alone; and 30Au, seen in infrared spectra alone.", "Only a few kinds of bond are examined in naming a mode's motion, so it may also stretch others.", "The lines are at their harmonic, transverse frequencies. Stability away from Γ wasn't calculated. Intensities are areas, averaged over directions and for a mole of the formula as it's written. A relative one has the largest as 100, and is null where symmetry forbids the line. Only the main shares of the kinetic energy are given.", "The remaining notes are on the crystal's structure and ground state.", "The gap in r²SCAN is typically 20 to 30% too narrow, by our tests."], "caution": "Some of these results are doubtful; see the notes after them.", "structure": {"cell": {"a": 6.751, "b": 6.759, "c": 7.028, "alpha": 94.42, "beta": 117.38, "gamma": 90.76}, "sites": [["La", "2i", 0.2177, 0.361, 0.2888], ["La", "2i", 0.2496, 0.0956, 0.7886], ["Si", "2i", 0.2471, 0.8502, 0.2711], ["C", "2i", 0.3155, 0.5969, 0.7666], ["O", "2i", 0.0141, 0.723, 0.1013], ["O", "2i", 0.1628, 0.0181, 0.3987], ["O", "2i", 0.1735, 0.7255, 0.7531], ["O", "2i", 0.2407, 0.4244, 0.6617], ["O", "2i", 0.3647, 0.9706, 0.1539], ["O", "2i", 0.4036, 0.6916, 0.4278], ["O", "2i", 0.475, 0.3613, 0.1201]], "relaxed_in": "r²SCAN", "starting_structure": "a guess, made by putting other elements into another crystal's structure, and relaxing or resizing it with learned potentials"}, "values": {"infrared_active_lines": 30, "strongest_line_cm-1": 1436, "its_intensity_km_per_mol": 1777, "total_intensity_km_per_mol": 9930, "highest_polar_longitudinal_frequency_cm-1": 1527, "lines": [{"frequency_cm-1": 65, "symmetry": "Ag", "relative_intensity": null, "raman_active": true, "kinetic_energy": "La 80%, O 16%"}, {"frequency_cm-1": 68, "symmetry": "Au", "relative_intensity": 2, "raman_active": false, "kinetic_energy": "La 70%, O 27%"}, {"frequency_cm-1": 86, "symmetry": "Ag", "relative_intensity": null, "raman_active": true, "kinetic_energy": "La 83%"}, {"frequency_cm-1": 93, "symmetry": "Ag", "relative_intensity": null, "raman_active": true, "kinetic_energy": "La 79%, O 19%"}, {"frequency_cm-1": 112, "symmetry": "Au", "relative_intensity": 5, "raman_active": false, "kinetic_energy": "La 81%, O 17%"}, {"frequency_cm-1": 121, "symmetry": "Ag", "relative_intensity": null, "raman_active": true, "kinetic_energy": "La 74%, O 19%"}, {"frequency_cm-1": 125, "symmetry": "Au", "relative_intensity": 1, "raman_active": false, "kinetic_energy": "La 59%, O 36%"}, {"frequency_cm-1": 128, "symmetry": "Ag", "relative_intensity": null, "raman_active": true, "kinetic_energy": "O 77%"}, {"frequency_cm-1": 146, "symmetry": "Ag", "relative_intensity": null, "raman_active": true, "kinetic_energy": "La 71%, O 20%"}, {"frequency_cm-1": 149, "symmetry": "Au", "relative_intensity": 6, "raman_active": false, "kinetic_energy": "O 53%, La 38%"}, {"frequency_cm-1": 156, "symmetry": "Ag", "relative_intensity": null, "raman_active": true, "kinetic_energy": "La 58%, O 34%"}, {"frequency_cm-1": 163, "symmetry": "Au", "relative_intensity": 14, "raman_active": false, "kinetic_energy": "O 60%, La 34%"}, {"frequency_cm-1": 170, "symmetry": "Ag", "relative_intensity": null, "raman_active": true, "kinetic_energy": "O 62%, La 32%"}, {"frequency_cm-1": 174, "symmetry": "Au", "relative_intensity": 19, "raman_active": false, "kinetic_energy": "O 68%, La 22%"}, {"frequency_cm-1": 186, "symmetry": "Ag", "relative_intensity": null, "raman_active": true, "kinetic_energy": "O 57%, La 34%"}, {"frequency_cm-1": 195, "symmetry": "Au", "relative_intensity": 13, "raman_active": false, "kinetic_energy": "O 76%, La 15%", "motion": "stretches La–O"}, {"frequency_cm-1": 198, "symmetry": "Ag", "relative_intensity": null, "raman_active": true, "kinetic_energy": "O 78%", "motion": "stretches La–O"}, {"frequency_cm-1": 204, "symmetry": "Au", "relative_intensity": 11, "raman_active": false, "kinetic_energy": "O 81%"}, {"frequency_cm-1": 219, "symmetry": "Au", "relative_intensity": 23, "raman_active": false, "kinetic_energy": "O 66%, Si 16%", "motion": "shifts SiO₄ groups"}, {"frequency_cm-1": 220, "symmetry": "Ag", "relative_intensity": null, "raman_active": true, "kinetic_energy": "O 66%, Si 17%", "motion": "stretches La–O"}, {"frequency_cm-1": 224, "symmetry": "Ag", "relative_intensity": null, "raman_active": true, "kinetic_energy": "O 86%"}, {"frequency_cm-1": 229, "symmetry": "Au", "relative_intensity": 2, "raman_active": false, "kinetic_energy": "O 72%, La 21%", "motion": "stretches La–O"}, {"frequency_cm-1": 237, "symmetry": "Ag", "relative_intensity": null, "raman_active": true, "kinetic_energy": "O 70%, La 16%", "motion": "stretches La–O"}, {"frequency_cm-1": 237, "symmetry": "Au", "relative_intensity": 25, "raman_active": false, "kinetic_energy": "O 71%, La 19%", "motion": "stretches La–O"}, {"frequency_cm-1": 249, "symmetry": "Au", "relative_intensity": 12, "raman_active": false, "kinetic_energy": "O 86%", "motion": "turns SiO₄ groups"}, {"frequency_cm-1": 249, "symmetry": "Ag", "relative_intensity": null, "raman_active": true, "kinetic_energy": "O 86%", "motion": "turns SiO₄ groups"}, {"frequency_cm-1": 255, "symmetry": "Ag", "relative_intensity": null, "raman_active": true, "kinetic_energy": "O 89%", "motion": "turns SiO₄ groups"}, {"frequency_cm-1": 263, "symmetry": "Au", "relative_intensity": 6, "raman_active": false, "kinetic_energy": "O 84%", "motion": "stretches La–O"}, {"frequency_cm-1": 264, "symmetry": "Ag", "relative_intensity": null, "raman_active": true, "kinetic_energy": "O 75%", "motion": "stretches La–O"}, {"frequency_cm-1": 278, "symmetry": "Au", "relative_intensity": 2, "raman_active": false, "kinetic_energy": "O 93%"}, {"frequency_cm-1": 302, "symmetry": "Ag", "relative_intensity": null, "raman_active": true, "kinetic_energy": "O 89%", "motion": "turns CO₃ groups"}, {"frequency_cm-1": 314, "symmetry": "Au", "relative_intensity": 3, "raman_active": false, "kinetic_energy": "O 96%", "motion": "turns CO₃ groups"}, {"frequency_cm-1": 325, "symmetry": "Ag", "relative_intensity": null, "raman_active": true, "kinetic_energy": "O 95%", "motion": "turns CO₃ groups"}, {"frequency_cm-1": 359, "symmetry": "Ag", "relative_intensity": null, "raman_active": true, "kinetic_energy": "O 99%", "motion": "bends SiO₄ groups"}, {"frequency_cm-1": 401, "symmetry": "Ag", "relative_intensity": null, "raman_active": true, "kinetic_energy": "O 94%", "motion": "bends SiO₄ groups"}, {"frequency_cm-1": 420, "symmetry": "Au", "relative_intensity": 0, "raman_active": false, "kinetic_energy": "O 94%", "motion": "bends SiO₄ groups"}, {"frequency_cm-1": 440, "symmetry": "Au", "relative_intensity": 1, "raman_active": false, "kinetic_energy": "O 94%", "motion": "bends SiO₄ groups"}, {"frequency_cm-1": 473, "symmetry": "Au", "relative_intensity": 11, "raman_active": false, "kinetic_energy": "O 81%, Si 18%", "motion": "bends SiO₄ groups"}, {"frequency_cm-1": 496, "symmetry": "Ag", "relative_intensity": null, "raman_active": true, "kinetic_energy": "O 81%, Si 18%", "motion": "bends SiO₄ groups"}, {"frequency_cm-1": 503, "symmetry": "Au", "relative_intensity": 9, "raman_active": false, "kinetic_energy": "O 71%, Si 28%", "motion": "bends SiO₄ groups"}, {"frequency_cm-1": 517, "symmetry": "Ag", "relative_intensity": null, "raman_active": true, "kinetic_energy": "O 73%, Si 26%", "motion": "bends SiO₄ groups"}, {"frequency_cm-1": 519, "symmetry": "Au", "relative_intensity": 10, "raman_active": false, "kinetic_energy": "O 73%, Si 26%", "motion": "bends SiO₄ groups"}, {"frequency_cm-1": 539, "symmetry": "Ag", "relative_intensity": null, "raman_active": true, "kinetic_energy": "O 76%, Si 23%", "motion": "bends SiO₄ groups"}, {"frequency_cm-1": 680, "symmetry": "Au", "relative_intensity": 0, "raman_active": false, "kinetic_energy": "O 90%", "motion": "bends CO₃ groups"}, {"frequency_cm-1": 681, "symmetry": "Ag", "relative_intensity": null, "raman_active": true, "kinetic_energy": "O 91%", "motion": "bends CO₃ groups"}, {"frequency_cm-1": 720, "symmetry": "Au", "relative_intensity": 0, "raman_active": false, "kinetic_energy": "O 91%", "motion": "bends CO₃ groups"}, {"frequency_cm-1": 721, "symmetry": "Ag", "relative_intensity": null, "raman_active": true, "kinetic_energy": "O 93%", "motion": "bends CO₃ groups"}, {"frequency_cm-1": 820, "symmetry": "Au", "relative_intensity": 43, "raman_active": false, "kinetic_energy": "O 67%, Si 33%", "motion": "stretches Si–O antisymmetrically"}, {"frequency_cm-1": 826, "symmetry": "Ag", "relative_intensity": null, "raman_active": true, "kinetic_energy": "O 72%, Si 28%", "motion": "stretches Si–O"}, {"frequency_cm-1": 833, "symmetry": "Au", "relative_intensity": 24, "raman_active": false, "kinetic_energy": "O 63%, C 28%", "motion": "stretches Si–O"}, {"frequency_cm-1": 834, "symmetry": "Ag", "relative_intensity": null, "raman_active": true, "kinetic_energy": "C 49%, O 43%", "motion": "bends CO₃ groups"}, {"frequency_cm-1": 840, "symmetry": "Au", "relative_intensity": 7, "raman_active": false, "kinetic_energy": "C 49%, O 46%", "motion": "bends CO₃ groups"}, {"frequency_cm-1": 847, "symmetry": "Ag", "relative_intensity": null, "raman_active": true, "kinetic_energy": "O 61%, C 27%", "motion": "stretches Si–O"}, {"frequency_cm-1": 878, "symmetry": "Au", "relative_intensity": 56, "raman_active": false, "kinetic_energy": "O 58%, Si 42%", "motion": "stretches Si–O antisymmetrically"}, {"frequency_cm-1": 885, "symmetry": "Ag", "relative_intensity": null, "raman_active": true, "kinetic_energy": "O 57%, Si 42%", "motion": "stretches Si–O antisymmetrically"}, {"frequency_cm-1": 925, "symmetry": "Au", "relative_intensity": 54, "raman_active": false, "kinetic_energy": "O 55%, Si 44%", "motion": "stretches Si–O antisymmetrically"}, {"frequency_cm-1": 952, "symmetry": "Ag", "relative_intensity": null, "raman_active": true, "kinetic_energy": "O 57%, Si 42%", "motion": "stretches Si–O antisymmetrically"}, {"frequency_cm-1": 1109, "symmetry": "Au", "relative_intensity": 0, "raman_active": false, "kinetic_energy": "O 100%", "motion": "stretches C–O symmetrically"}, {"frequency_cm-1": 1110, "symmetry": "Ag", "relative_intensity": null, "raman_active": true, "kinetic_energy": "O 99%", "motion": "stretches C–O symmetrically"}, {"frequency_cm-1": 1402, "symmetry": "Ag", "relative_intensity": null, "raman_active": true, "kinetic_energy": "C 74%, O 26%", "motion": "stretches C–O antisymmetrically"}, {"frequency_cm-1": 1436, "symmetry": "Au", "relative_intensity": 100, "raman_active": false, "kinetic_energy": "C 73%, O 26%", "motion": "stretches C–O antisymmetrically"}, {"frequency_cm-1": 1460, "symmetry": "Au", "relative_intensity": 98, "raman_active": false, "kinetic_energy": "C 73%, O 27%", "motion": "stretches C–O antisymmetrically"}, {"frequency_cm-1": 1466, "symmetry": "Ag", "relative_intensity": null, "raman_active": true, "kinetic_energy": "C 74%, O 26%", "motion": "stretches C–O antisymmetrically"}]}, "ground_state": {"method": "r²SCAN", "program": "dft", "energy_above_hull_meV_per_atom": 0, "magnetic_order": "none"}, "notes_on_the_results": {"notes": ["The second strongest line, at 1460 cm⁻¹, is 98% as strong as the strongest, so a small error could make them change places.", "The Born charges, as means over directions and each element's atoms, are 4.18 for La, 3.23 for Si, 2.58 for C and −2.02 for O. A line's dipole needn't follow from the mean Born charges, since their principal values run from 0.51 to 3.69 for C and from −3.17 to −0.72 for O."]}, "run_times": {"this_property": ["r²SCAN DFPT Γ-point phonons, permittivity and Born charges with their ground state (22 atoms, 48 k-points, further k-points of its own for the field's response): 55 s on 16 vCPUs (AMD EPYC)."]}}